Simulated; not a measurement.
{"formula": "Mg3Pd2Ga7", "space_group": "C2/c", "property": "Bader charges", "method": {"name": "r²SCAN, with Bader's analysis of the density", "program": "our DFT code", "known_error": "In our tests on over 100 crystals, our DFT code's and VASP's mean charges of an element differed by 0.01 e in the median, and by about 0.3 e at most, in perchlorates, where our DFT code's match a calculation with all the electrons."}, "notes": ["Sites are numbered by element in the order of the structure's list, and are given only where an element's atoms differ by 0.05 e or more.", "A Bader charge is not an oxidation state: in a salt it's usually smaller, and in an alloy it also counts how the atoms share the space.", "Our own script averages the atoms' charges, and gives any maximum of the density on a bond between two like atoms of a non-metal or metalloid to those atoms.", "Electrons between the atoms, as in an electride, count as an atom's unless the density has a maximum there."], "values": {"mean_charges_e": {"Mg": 1.57, "Pd": -1.47, "Ga": -0.25}, "charges_of_unlike_sites_e": {"Ga1": 0.06, "Ga2": -0.3, "Ga3": -0.26, "Ga4": -0.35}, "mean_basin_volumes_Å3": {"Mg": 6.8, "Pd": 24.0, "Ga": 20.4}}, "structure": {"cell": {"a": 9.253, "b": 9.63, "c": 9.514, "beta": 94.04}, "sites": [["Mg", "4e", 0, 0.1299, 0.25], ["Mg", "8f", 0.1834, 0.4418, 0.3031], ["Pd", "8f", 0.2491, 0.2831, 0.8522], ["Ga", "4e", 0, 0.794, 0.25], ["Ga", "8f", 0.0542, 0.3697, 0.0162], ["Ga", "8f", 0.1237, 0.0528, 0.9662], ["Ga", "8f", 0.2139, 0.3361, 0.5926]], "relaxed_in": "r²SCAN", "starting_structure": "a guess, made by putting other elements into another crystal's structure, and relaxing or resizing it with learned potentials"}, "ground_state": {"method": "r²SCAN", "program": "our DFT code", "energy_above_hull_meV_per_atom": 3, "magnetic_order": "none"}, "run_times": {"this_property": ["Our DFT code, r²SCAN single point with Bader charges (24 atoms, 216 k-points): 54 s on 16 vCPUs (Intel Xeon)."]}}